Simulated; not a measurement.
{"material": "Pm-3m YPt₃(100) on P3₁21 Te(10-10)", "family": "metals on semiconductors and insulators", "design": {"substrate": "Te", "film": "YPt3", "fit": 1}, "method": "One abrupt interface between two stoichiometric slabs in vacuum, at 0 K, with the film strained to the substrate. Indices are on the axes of each space group's standard setting. Each crystal was relaxed beforehand in r²SCAN+rVV10 in VASP. The learned potential PET-MAD ranked its faces and endings, and with D3 chose the arrangement, and but for magnetic metals and some other magnets set the film's thinning and inner displacements and each slab's far face, which DFT holds as they are. r²SCAN+rVV10 in our DFT code (PAW, 480 eV, dipole correction) relaxed up to 6 Å on each side of the interface, and the same atoms of each slab alone, for up to three pairs of endings. The values are those of the pair with the highest work of separation less the cost of its two cuts, which is the potential's less what the bare slabs gain in DFT. Band edges are those of the unstrained bulk crystals in HSE06, plus any spin–orbit shift from r²SCAN in VASP, lined up by the atoms' potentials in each slab's middle, and followed to the interface along any field there.", "check_against_measurements": {"summary": "The barriers were compared with published measurements on 249 pairs, whatever face was measured and with a pair's two barriers related by its measured gap, and were 0.45 eV off for electrons and 0.53 for holes (root mean square), with the largest misses on wide gaps. Their differences between two substrates under one metal beat predicting none, though for electrons only narrowly without the gaps of over 5 eV, but those between two metals on one substrate didn't: they were 0.44 eV off against 0.38, though 70% of those measured at 0.2 eV or more had the right sign. The works were compared with those of 62 pairs, mostly from liquid drops on ceramics or glass and then raised by 28% (the median by which the solid metals' calculated surface energies exceed their liquids' measured surface tensions), and were 0.76 J/m² too high on average, most of all on nitrides, SiC and diamond, and their differences were worse than predicting none (1.04 against 0.54 J/m²). The dipole is unchecked. Where two metals' barriers were calculated to differ by 0.65 eV or more, the measured difference was typically a third of that, so a ranking of metals is the calculation's, and may not hold in real contacts. The 25 electron barriers that were calculated at 0.6 eV or less, with 1.5 eV or more for holes, were 0.5 eV too low on average. About a fifth of the library was added after this comparison: most of its magnets, ordered alloys and semimetals, every crystal of over 24 atoms, and those with Pr, Nd or a noble gas. Eleven electron barriers with those metals, seven of them Cr's, were then 0.77 eV off, or 0.43 without Cr on BN, which was 2.2 eV too low. Three more were stopped unfinished.", "properties": {"electron barrier": {"bar": "missed, with an error in a change of substrate of 0.63 eV, against a bar of 0.40 and 1.31 for predicting no change", "least_change_taken_as_resolved": "0.65 eV"}, "hole barrier": {"bar": "missed, with an error in a change of substrate of 0.80 eV, against a bar of 0.40 and 1.71 for predicting no change", "least_change_taken_as_resolved": "0.8 eV"}}, "failed": {"a barrier's change between two metals on one substrate": "an error of 0.44 eV, against a bar of 0.40 and 0.38 for predicting no change", "work of separation": "an error in a change of 1.04 J/m², against a bar of 0.45 and 0.54 for predicting no change"}}, "warnings": ["Nothing tests how far the two crystals would react in time, or whether this interface could be grown. Other faces, endings or oxygen contents can give very different values."], "caution": "Some of these results are doubtful; see the notes after them.", "substrate": {"formula": "Te", "space_group": "P3_121", "lattice_lengths_A": [4.467, 4.467, 5.95], "face": "(10-10)", "cells_in_the_ending": 1, "outer_planes_before_relaxing": "Te, Te at 1.0 Å, Te at 2.1 Å", "hse06_gap_eV": 0.41, "r2scan_rvv10_gap_without_spin_orbit_coupling_eV": 0.34, "spin_orbit_coupling_included": true, "bare_ionisation_energy_eV": 4.7, "bare_electron_affinity_eV": 4.29}, "film": {"formula": "YPt3", "space_group": "Pm-3m", "lattice_lengths_A": [4.088, 4.088, 4.088], "face": "(100)", "cells_in_the_ending": 1, "outer_planes_before_relaxing": "Pt₂, YPt at 2.0 Å", "on_the_relaxed_bare_face": "each element's outermost atom lies at a depth of 0.0 Å for Pt and 2.0 Å for Y", "note": "The lattice lengths are the unstrained crystal's, and the bare levels the strained film's.", "bare_work_function_eV": 5.2}, "fit": "6 cells of YPt₃(100) on 4 of Te(10-10), with [011] along [0001], in 106.3 Å² and 144 atoms; the film is strained by +3.0% and +2.9% in the plane and −3.0% along its normal", "values": {"electron_barrier_eV": 0.44, "hole_barrier_eV": -0.03, "work_of_separation_J_per_m2": 2.35, "shortest_distance_across_A": 2.55, "interface_dipole_eV": 0.47}, "standard_errors": {"electron_barrier_eV": 0.2, "hole_barrier_eV": 0.2, "interface_dipole_eV": 0.2}, "definitions": {"electron_barrier_eV": "The substrate's conduction edge less the Fermi level.", "hole_barrier_eV": "The Fermi level less the substrate's valence edge.", "work_of_separation_J_per_m2": "The energy to part the interface into two relaxed slabs, with the film still strained.", "shortest_distance_across_A": "The shortest distance between an atom of the substrate and one of the film.", "interface_dipole_eV": "How far joining raises the film's levels against the substrate's, from where a common vacuum level puts them.", "standard_errors": "Rough allowances for tied endings, a field in a slab, charge in r²SCAN's bands or a semimetal's gap on the k-mesh. They aren't statistical, and leave out the method's own error."}, "search": ["the learned potential PET-MAD, with D3's dispersion, relaxed 32 placings of 2 pairs of endings, and has a work of separation of 2.53 J/m² for this one", "Te ends, before relaxing and in one cell of its face, in Te, Te at 1.0 Å, Te at 2.1 Å", "YPt₃ ends, before relaxing and in one cell of its face, in Pt₂, YPt at 2.0 Å"], "other_endings": ["in the same DFT with YPt₃ ending in YPt, Pt₂ at 2.0 Å, which ranks 0.27 J/m² behind: electron barrier 0.40 eV, hole barrier 0.01 eV, dipole −0.88 eV and work of separation 2.08 J/m², with a bare work function of 3.82 eV for YPt₃ and Pt–Te nearest across (its joined cell's furthest atom, of Te, moved 2.67 Å; less sure, for a rearranged joined cell)"], "bonding": "shortest distance across 2.55 Å (Pt–Te, the film's atom first); contacts within 1.17 times their covalent radii and 0.7 Å of both atoms' shortest: Pt–Te 27.3 per nm² at 2.55–3.01 Å, Y–Te 0.9 per nm² at 3.26 Å", "structure": {"cell_A": [[0.0, 5.95, 0.0], [-17.866, 0.0, 0.0], [0.0, 0.0, 48.0]], "symbols": "Te Te Te Te Te Te Te Te Te Te Te Te Te Te Te Te Te Te Te Te Te Te Te Te Te Te Te Te Te Te Te Te Te Te Te Te Te Te Te Te Te Te Te Te Te Te Te Te Te Te Te Te Te Te Te Te Te Te Te Te Te Te Te Te Te Te Te Te Te Te Te Te Y Pt Pt Pt Y Pt Pt Pt Y Pt Pt Pt Y Pt Pt Pt Y Pt Pt Pt Y Pt Pt Pt Y Pt Pt Pt Y Pt Pt Pt Y Pt Pt Pt Y Pt Pt Pt Y Pt Pt Pt Y Pt Pt Pt Y Pt Pt Pt Y Pt Pt Pt Y Pt Pt Pt Y Pt Pt Pt Y Pt Pt Pt Y Pt Pt Pt", "substrate_atoms": 72, "positions_from_the_learned_potential_A": [[-10.65, 5.84, 7.34], [-12.33, 1.9, 8.25], [-10.58, 3.88, 9.36], [-12.83, 5.94, 11.26], [-10.12, 1.98, 12.27], [-12.81, 3.97, 13.3], [-10.57, 0.0, 15.11], [-12.35, 1.98, 16.14], [-10.57, 3.97, 17.16], [-12.81, 0.0, 18.98], [-10.12, 1.98, 20.01], [-12.81, 3.97, 21.03], [-10.57, 0.0, 22.85], [-12.35, 1.98, 23.87], [-10.35, 4.1, 25.03], [-13.33, 0.7, 26.18], [-11.91, 2.31, 28.82], [-14.44, 5.11, 29.09], [-6.18, 5.84, 7.34], [-7.86, 1.9, 8.25], [-6.12, 3.88, 9.36], [-8.36, 5.94, 11.26], [-5.65, 1.98, 12.27], [-8.34, 3.97, 13.3], [-6.11, 0.0, 15.11], [-7.88, 1.98, 16.14], [-6.11, 3.97, 17.16], [-8.34, 0.0, 18.98], [-5.65, 1.98, 20.01], [-8.34, 3.97, 21.03], [-6.11, 0.0, 22.85], [-7.88, 1.98, 23.87], [-6.01, 3.88, 24.93], [-8.32, 5.17, 26.73], [-8.06, 1.99, 28.76], [-10.62, 5.12, 28.62], [-1.72, 5.84, 7.34], [-3.4, 1.9, 8.25], [-1.65, 3.88, 9.36], [-3.89, 5.94, 11.26], [-1.18, 1.98, 12.27], [-3.87, 3.97, 13.3], [-1.64, 0.0, 15.11], [-3.42, 1.98, 16.14], [-1.64, 3.97, 17.16], [-3.87, 0.0, 18.98], [-1.18, 1.98, 20.01], [-3.87, 3.97, 21.03], [-1.64, 0.0, 22.85], [-3.42, 1.98, 23.87], [-1.69, 4.02, 24.91], [-5.59, 1.68, 27.04], [-2.96, 1.93, 28.95], [-5.64, 4.9, 29.01], [-15.12, 5.84, 7.34], [-16.8, 1.9, 8.25], [-15.05, 3.88, 9.36], [-17.29, 5.94, 11.26], [-14.58, 1.98, 12.27], [-17.27, 3.97, 13.3], [-15.04, 0.0, 15.11], [-16.82, 1.98, 16.14], [-15.04, 3.97, 17.16], [-17.27, 0.0, 18.98], [-14.58, 1.98, 20.01], [-17.27, 3.97, 21.03], [-15.04, 0.0, 22.85], [-16.82, 1.98, 23.87], [-15.03, 4.06, 24.94], [-0.66, 1.48, 26.81], [-16.13, 2.01, 28.31], [-0.35, 4.86, 28.92], [-5.78, 1.97, 40.66], [-5.78, 4.94, 40.39], [-4.29, 3.46, 38.59], [-7.27, 3.46, 38.59], [-5.78, 1.97, 36.58], [-5.78, 4.94, 36.57], [-4.3, 3.45, 34.65], [-7.28, 3.46, 34.64], [-5.77, 1.96, 32.69], [-5.78, 4.94, 32.7], [-4.28, 3.43, 30.71], [-7.13, 3.49, 30.67], [-11.74, 1.97, 40.66], [-11.74, 4.94, 40.39], [-10.25, 3.46, 38.59], [-13.22, 3.46, 38.59], [-11.74, 1.97, 36.58], [-11.74, 4.94, 36.57], [-10.28, 3.46, 34.59], [-13.24, 3.48, 34.53], [-11.77, 2.1, 32.46], [-11.68, 5.01, 32.66], [-9.92, 3.34, 30.43], [-13.97, 2.8, 30.24], [-8.76, 4.94, 40.66], [-8.76, 1.97, 40.39], [-7.27, 0.48, 38.59], [-10.25, 0.48, 38.59], [-8.76, 4.94, 36.58], [-8.76, 1.97, 36.57], [-7.28, 0.49, 34.64], [-10.27, 0.54, 34.59], [-8.73, 4.94, 32.67], [-8.73, 2.01, 32.67], [-7.13, 0.45, 30.64], [-9.87, 0.58, 30.65], [-17.69, 1.97, 40.66], [-17.69, 4.94, 40.39], [-16.2, 3.46, 38.59], [-1.31, 3.46, 38.59], [-17.69, 1.97, 36.58], [-17.69, 4.94, 36.57], [-16.18, 3.48, 34.57], [-1.3, 3.45, 34.63], [-17.74, 1.91, 32.66], [-17.69, 4.92, 32.62], [-16.6, 3.38, 30.53], [-1.5, 3.36, 30.69], [-14.72, 4.94, 40.66], [-14.72, 1.97, 40.39], [-13.23, 0.48, 38.59], [-16.2, 0.48, 38.59], [-14.72, 4.94, 36.58], [-14.71, 1.97, 36.57], [-13.25, 0.51, 34.51], [-16.17, 0.43, 34.57], [-14.66, 4.93, 32.4], [-14.82, 1.94, 32.6], [-12.53, 0.23, 30.39], [-16.52, 0.36, 30.37], [-2.81, 4.94, 40.66], [-2.8, 1.97, 40.39], [-1.31, 0.48, 38.59], [-4.29, 0.48, 38.59], [-2.8, 4.94, 36.58], [-2.8, 1.97, 36.57], [-1.3, 0.46, 34.64], [-4.3, 0.47, 34.65], [-2.81, 4.92, 32.7], [-2.82, 1.94, 32.72], [-1.47, 0.49, 30.67], [-4.29, 0.45, 30.7]], "relaxed_positions_A": [[-10.65, 5.84, 7.34], [-12.33, 1.9, 8.25], [-10.58, 3.88, 9.36], [-12.83, 5.94, 11.26], [-10.12, 1.98, 12.27], [-12.81, 3.97, 13.3], [-10.57, 0.0, 15.11], [-12.35, 1.98, 16.14], [-10.57, 3.97, 17.16], [-12.81, 0.0, 18.98], [-10.12, 1.98, 20.01], [-12.81, 3.97, 21.03], [-10.57, 0.0, 22.85], [-12.35, 1.98, 23.87], [-10.34, 4.12, 25.0], [-13.27, 0.7, 26.13], [-11.93, 2.29, 28.73], [-14.46, 4.93, 29.15], [-6.18, 5.84, 7.34], [-7.86, 1.9, 8.25], [-6.12, 3.88, 9.36], [-8.36, 5.94, 11.26], [-5.65, 1.98, 12.27], [-8.34, 3.97, 13.3], [-6.11, 0.0, 15.11], [-7.88, 1.98, 16.14], [-6.11, 3.97, 17.16], [-8.34, 0.0, 18.98], [-5.65, 1.98, 20.01], [-8.34, 3.97, 21.03], [-6.11, 0.0, 22.85], [-7.88, 1.98, 23.87], [-6.05, 3.88, 24.99], [-8.31, 5.17, 26.71], [-8.19, 1.97, 28.9], [-10.71, 5.08, 28.66], [-1.72, 5.84, 7.34], [-3.4, 1.9, 8.25], [-1.65, 3.88, 9.36], [-3.89, 5.94, 11.26], [-1.18, 1.98, 12.27], [-3.87, 3.97, 13.3], [-1.64, 0.0, 15.11], [-3.42, 1.98, 16.14], [-1.64, 3.97, 17.16], [-3.87, 0.0, 18.98], [-1.18, 1.98, 20.01], [-3.87, 3.97, 21.03], [-1.64, 0.0, 22.85], [-3.42, 1.98, 23.87], [-1.68, 4.01, 24.9], [-5.61, 1.66, 27.08], [-2.96, 1.95, 28.99], [-5.63, 4.89, 29.07], [-15.12, 5.84, 7.34], [-16.8, 1.9, 8.25], [-15.05, 3.88, 9.36], [-17.29, 5.94, 11.26], [-14.58, 1.98, 12.27], [-17.27, 3.97, 13.3], [-15.04, 0.0, 15.11], [-16.82, 1.98, 16.14], [-15.04, 3.97, 17.16], [-17.27, 0.0, 18.98], [-14.58, 1.98, 20.01], [-17.27, 3.97, 21.03], [-15.04, 0.0, 22.85], [-16.82, 1.98, 23.87], [-15.04, 4.07, 24.92], [-0.66, 1.43, 26.73], [-16.12, 1.91, 28.27], [-0.36, 4.86, 28.95], [-5.73, 1.95, 40.66], [-5.73, 4.93, 40.38], [-4.24, 3.44, 38.58], [-7.22, 3.44, 38.58], [-5.73, 1.95, 36.58], [-5.73, 4.93, 36.56], [-4.25, 3.43, 34.64], [-7.22, 3.45, 34.63], [-5.73, 1.94, 32.71], [-5.73, 4.93, 32.72], [-4.25, 3.43, 30.78], [-7.11, 3.47, 30.73], [-11.69, 1.95, 40.66], [-11.69, 4.93, 40.38], [-10.2, 3.44, 38.58], [-13.17, 3.44, 38.58], [-11.69, 1.95, 36.58], [-11.69, 4.93, 36.56], [-10.24, 3.43, 34.59], [-13.19, 3.47, 34.52], [-11.73, 2.05, 32.49], [-11.61, 4.97, 32.62], [-9.95, 3.38, 30.5], [-13.96, 2.6, 30.24], [-8.71, 4.93, 40.66], [-8.71, 1.95, 40.38], [-7.22, 0.47, 38.58], [-10.2, 0.47, 38.58], [-8.71, 4.93, 36.58], [-8.71, 1.95, 36.56], [-7.23, 0.47, 34.64], [-10.23, 0.51, 34.59], [-8.68, 4.93, 32.69], [-8.68, 1.99, 32.69], [-7.1, 0.44, 30.7], [-9.89, 0.56, 30.69], [-17.64, 1.95, 40.66], [-17.64, 4.93, 40.38], [-16.15, 3.44, 38.58], [-1.26, 3.44, 38.58], [-17.64, 1.95, 36.58], [-17.64, 4.93, 36.56], [-16.13, 3.47, 34.56], [-1.24, 3.43, 34.61], [-17.66, 1.91, 32.66], [-17.64, 4.9, 32.61], [-16.57, 3.39, 30.45], [-1.45, 3.35, 30.74], [-14.67, 4.93, 40.66], [-14.67, 1.95, 40.38], [-13.18, 0.47, 38.58], [-16.15, 0.47, 38.58], [-14.67, 4.93, 36.58], [-14.66, 1.95, 36.56], [-13.19, 0.47, 34.51], [-16.13, 0.4, 34.57], [-14.61, 4.9, 32.41], [-14.75, 1.91, 32.67], [-12.54, 0.18, 30.36], [-16.5, 0.34, 30.38], [-2.76, 4.93, 40.66], [-2.75, 1.95, 40.38], [-1.26, 0.47, 38.58], [-4.24, 0.47, 38.58], [-2.75, 4.93, 36.58], [-2.75, 1.95, 36.56], [-1.24, 0.45, 34.62], [-4.25, 0.46, 34.65], [-2.77, 4.92, 32.73], [-2.77, 1.93, 32.73], [-1.42, 0.49, 30.72], [-4.25, 0.44, 30.74]], "largest_force_eV_per_A": 0.043}, "notes_on_the_results": {"known_limit": "No atom of YPt₃ moved so far in the joined cell, so that slab may have rearranged differently there, or not at all. Against measurements of liquid metals on crystals with a gap, this method's works of separation did worse than predicting no change. They are those of ideal, clean faces, and can be many times the measured ones, above all on diamond, SiC and nitrides.", "warnings": ["The Fermi level has reached r²SCAN's own valence band, whose carriers hold it back, so the barriers are less sure. The edges are read just behind the relaxed atoms.", "A negative barrier's size isn't reliable, since the edges were corrected after the charge had settled, and the k-mesh misses the band's extremum. It means that there is little or no barrier, and that the other is about the gap.", "The joined cell has rearranged, moving an atom of Te in Te by 2.8 Å and an atom of Pt in YPt₃ by 1.2 Å, and another search could end elsewhere.", "Alone, the slab of YPt₃ has rearranged, moving an atom of Pt by 2.5 Å, much as in the joined cell. Its bare levels are that slab's, and the work is measured against it."]}, "run_times": ["structure search with the learned potential PET-MAD and D3 (144 atoms): 356 s on 16 vCPUs (AMD EPYC).", "r²SCAN+rVV10 potentials and edges of a bulk crystal in our DFT code (3 atoms): 4 s on 16 vCPUs (AMD EPYC).", "HSE06 band edges of a bulk crystal in our DFT code (3 atoms): 7 s on 16 vCPUs (AMD EPYC).", "r²SCAN+rVV10 relaxation of a slab in our DFT code, 5 runs (72 to 144 atoms): 108 to 1,911 s each on 16 vCPUs (AMD EPYC, Intel Xeon).", "r²SCAN+rVV10 single point of a slab in our DFT code, 5 runs (72 to 144 atoms): 95 to 445 s each on 16 vCPUs (AMD EPYC, Intel Xeon)."]}